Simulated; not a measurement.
{"series": "Adsorption of HNMe2 on α-Al₂O₃(1-102)", "what_changes": "how the surface is ended", "about": "These values are gathered from the members' own records, and the series may have further members that aren't given here. A pair of members is compared in the methods that have both. The methods disagree on it if two put it in opposite orders, each by more than any stated margin, and it's otherwise too close to tell if one is within that margin. Signs are counted likewise. A percentage is null where the mean size is within the margin. Agreement between methods doesn't show that they're right.", "quantities": [{"quantity": "adsorption energy, in eV", "methods_and_checks": ["Plane-wave PAW DFT, with one adsorbate in a periodic slab's cell. A learned potential proposed the poses, r²SCAN+rVV10 relaxed the best, and the other functionals took its lowest structure, which they relaxed again on metals and left as it was elsewhere, so another form may be lower in them. Each value is for the lowest structure found in which the adsorbate stays whole, counted from the clean slab and the free adsorbate, and is negative for binding. A member that reacted in every start, or in effect in its lowest structure, is missing. Reactions weren't searched for and no barrier was calculated, so a member with no remark on a lower product may be only metastable too. Members can also differ in their cell, as each one's coverage shows, and unlike surfaces in their slab's thickness and in how fully they're ended."], "members": [{"member": "bare α-Al₂O₃(1-102)", "note": "0.8 per nm²; N bonded to the surface's Al at 2.00 Å, hydrogen-bonded", "r²SCAN+rVV10": -2.02, "rev-vdW-DF2": -1.87, "RPBE-D3": -1.84, "HSE06-D3": -2.03, "ωB97M-V": -2.05}, {"member": "fluorinated α-Al₂O₃(1-102), with 8.2 terminal F and 8.2 bridging F per nm²", "note": "0.8 per nm²; N bonded to the surface's Al at 1.95 Å, hydrogen-bonded, with 2 Al–O and 1 Al–F bonds of the slab opened; counted from a metastable form of the clean slab; its class is unchecked against measurements", "r²SCAN+rVV10": -2.29, "rev-vdW-DF2": -2.08, "RPBE-D3": -2.01, "HSE06-D3": -2.21, "ωB97M-V": -2.28}, {"member": "hydroxylated α-Al₂O₃(1-102), with 4.1 terminal OH and 4.1 bridging OH per nm²", "note": "0.8 per nm²; N bonded to the surface's Al at 2.06 Å, hydrogen-bonded; counted from a metastable form of the clean slab; its class is unchecked against measurements", "r²SCAN+rVV10": -1.64, "rev-vdW-DF2": -1.44, "RPBE-D3": -1.44, "HSE06-D3": -1.62, "ωB97M-V": -1.7}], "agreement": {"margin": 0.05, "all methods": {"on_each_member's_sign": {"agree": 3, "disagree": 0}, "on_each_pair's_order": {"agree": 3, "disagree": 0}}, "rev-vdW-DF2 against r²SCAN+rVV10": {"on_each_member's_sign": {"agree": 3, "disagree": 0}, "on_each_pair's_order": {"agree": 3, "disagree": 0}, "mean_difference": 0.187, "mean_absolute_difference_as_percent_of_the_mean_size": 9.4, "mean_absolute_difference_in_changes_between_members_as_percent_of_their_mean_size": 9.2}, "RPBE-D3 against r²SCAN+rVV10": {"on_each_member's_sign": {"agree": 3, "disagree": 0}, "on_each_pair's_order": {"agree": 3, "disagree": 0}, "mean_difference": 0.22, "mean_absolute_difference_as_percent_of_the_mean_size": 11.1, "mean_absolute_difference_in_changes_between_members_as_percent_of_their_mean_size": 15.4}, "HSE06-D3 against r²SCAN+rVV10": {"on_each_member's_sign": {"agree": 3, "disagree": 0}, "on_each_pair's_order": {"agree": 3, "disagree": 0}, "mean_difference": 0.03, "mean_absolute_difference_as_percent_of_the_mean_size": 1.8, "mean_absolute_difference_in_changes_between_members_as_percent_of_their_mean_size": 13.8}, "ωB97M-V against r²SCAN+rVV10": {"on_each_member's_sign": {"agree": 3, "disagree": 0}, "on_each_pair's_order": {"agree": 3, "disagree": 0}, "mean_difference": -0.0267, "mean_absolute_difference_as_percent_of_the_mean_size": 1.7, "mean_absolute_difference_in_changes_between_members_as_percent_of_their_mean_size": 10.8}}}]}